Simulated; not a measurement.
{"formula": "Ba4Pd3O9", "space_group": "P1", "property": "orbital make-up of the electronic states", "method": {"name": "r²SCAN, with Löwdin's projections of the states", "program": "our DFT code", "known_error": "In our tests on 61 crystals, our DFT code and VASP agreed within 0.05 eV on a centre and 1 point on a share nine times in ten, but another choice of orbitals often changes a share by 10 to 60% of itself, and typically moves a centre by 0.1 eV, or by 0.3 for an early metal's d and 0.7 for a metal's p."}, "notes": ["Our DFT code projects the states on free atoms' orbitals, made orthogonal by Löwdin's method, and our own script averages over energy, so counts and shares are approximate.", "A shell's centre is the mean energy of the middle 80% of its filled states, over all its element's atoms, and its marks are the means around their 10% and 90% points. Its count includes its share of the bonds, so a formally empty shell has one too.", "What a shell has below the lowest energy that is counted, as in the 2s bands of N, O and F, is left out, so its count can be short.", "Energies are from the valence-band top, and states are counted down to −12 eV, or −17 for Ba 5p. A shell may have gaps between its marks, so its centre is a mean and needn't be a level. Weight in a distant band can pull a mark far out, and the centre too.", "The shares of the highest filled and the lowest empty state are means over any states that are degenerate with them. Those within 0.3 eV can differ, since a flatter band nearby can outweigh that state.", "The rest of the states lies in shells that aren't named, such as most elements' outer s, or in no orbital, as between the atoms. Most metals' empty p shells aren't projected on, so their neighbours' counts and shares take in part of that weight.", "The empty d shell of Ba is projected on for the shares, and not for the counts.", "The d shell of Ba is wide enough to take in part of the neighbours' states, so its weight in the filled states can be too high.", "These states are calculated without spin–orbit coupling, which would split Ba 5p.", "The remaining notes are on the crystal's structure and ground state.", "In our tests on compounds of Rh, Ir, Pd, Pt or Au with oxygen or a halogen, the gap in r²SCAN was typically 30 to 50% narrower than HSE06's, which may itself be too wide."], "structure": {"cell": {"a": 8.42, "b": 10.1, "c": 10.129, "alpha": 60.42, "beta": 89.91, "gamma": 90.02}, "sites": [["Ba", "1a", 0, 0, 0], ["Ba", "1a", 0.0024, 0.7085, 0.656], ["Ba", "1a", 0.0033, 0.3719, 0.352], ["Ba", "1a", 0.2506, 0.0367, 0.3351], ["Ba", "1a", 0.2516, 0.3686, 0.6623], ["Ba", "1a", 0.2522, 0.6948, 0.9997], ["Ba", "1a", 0.4971, 0.6736, 0.6674], ["Ba", "1a", 0.5036, 0.3839, 0.3174], ["Ba", "1a", 0.5032, 0.0257, 0.0258], ["Ba", "1a", 0.748, 0.0599, 0.3373], ["Ba", "1a", 0.7516, 0.3417, 0.6885], ["Ba", "1a", 0.7533, 0.6931, 0.9837], ["Pd", "1a", 0.091, 0.7015, 0.3257], ["Pd", "1a", 0.1709, 0.0427, 0.6572], ["Pd", "1a", 0.3326, 0.3664, 0.9917], ["Pd", "1a", 0.4129, 0.7027, 0.324], ["Pd", "1a", 0.5092, 0.9672, 0.7298], ["Pd", "1a", 0.6557, 0.3653, 0.9929], ["Pd", "1a", 0.7521, 0.7002, 0.4004], ["Pd", "1a", 0.8478, 0.04, 0.6605], ["Pd", "1a", 0.9942, 0.2952, 0.0667], ["O", "1a", 0.0078, 0.0437, 0.5076], ["O", "1a", 0.0092, 0.1821, 0.6785], ["O", "1a", 0.009, 0.8758, 0.8095], ["O", "1a", 0.1797, 0.2105, 1.0009], ["O", "1a", 0.1796, 0.3751, 0.1363], ["O", "1a", 0.219, 0.53, 0.8197], ["O", "1a", 0.2505, 0.706, 0.4791], ["O", "1a", 0.251, 0.8534, 0.1803], ["O", "1a", 0.2534, 0.5523, 0.3305], ["O", "1a", 0.2846, 0.2159, 0.4933], ["O", "1a", 0.3221, 0.0345, 0.8126], ["O", "1a", 0.3254, 0.8999, 0.6461], ["O", "1a", 0.493, 0.2123, 0.1595], ["O", "1a", 0.4947, 0.3476, 0.8508], ["O", "1a", 0.4955, 0.5161, 0.9893], ["O", "1a", 0.5278, 0.7051, 0.151], ["O", "1a", 0.5637, 0.5482, 0.4767], ["O", "1a", 0.5664, 0.8508, 0.3324], ["O", "1a", 0.6947, 0.8928, 0.6525], ["O", "1a", 0.6983, 0.0236, 0.823], ["O", "1a", 0.7283, 0.2161, 0.4991], ["O", "1a", 0.7745, 0.5282, 0.8195], ["O", "1a", 0.8064, 0.2036, 0.0078], ["O", "1a", 0.8074, 0.3747, 0.1397], ["O", "1a", 0.9362, 0.8528, 0.3271], ["O", "1a", 0.9414, 0.5515, 0.4845], ["O", "1a", 0.9762, 0.6915, 0.1585]], "relaxed_in": "r²SCAN", "starting_structure": "a guess, made by putting other elements into another crystal's structure, and relaxing or resizing it with learned potentials"}, "values": {"filled_shells": {"Ba 5p": {"electrons_per_atom": 5.9, "centre_eV": -11.36, "lower_mark_eV": -11.9, "upper_mark_eV": -10.0}, "Pd 4d": {"electrons_per_atom": 8.1, "centre_eV": -3.3, "lower_mark_eV": -5.8, "upper_mark_eV": -0.5}, "O 2p": {"electrons_per_atom": 5.1, "centre_eV": -2.72, "lower_mark_eV": -5.5, "upper_mark_eV": -0.6}}, "shares_within_0.3_eV_of_the_valence_band_top_percent": {"O 2p": 51, "Pd 4d": 43, "Ba 5d": 3, "the rest": 3}, "shares_within_0.3_eV_of_the_conduction_band_bottom_percent": {"O 2p": 44, "Pd 4d": 42, "Ba 5d": 6, "the rest": 8}, "shares_of_the_highest_filled_state_percent": {"O 2p": 51, "Pd 4d": 44, "Ba 5d": 2, "the rest": 3}, "shares_of_the_lowest_empty_state_percent": {"Pd 4d": 43, "O 2p": 42, "Ba 5d": 9, "the rest": 7}}, "ground_state": {"method": "r²SCAN", "program": "our DFT code", "energy_above_hull_meV_per_atom": 0, "magnetic_order": "none"}, "notes_on_the_results": {"notes": ["The highest energy at which Ba 5p holds most of the states is −10.85 eV, and the next band begins 4.40 eV above that."]}, "run_times": {"this_property": ["Our DFT code, r²SCAN single point with density of states, 2 runs (48 atoms, 3×3×3 k-mesh, 7×7×7 k-mesh for the density of states): 22 to 25 min each on 16 vCPUs (AMD EPYC).", "Of these, the runs added for the analysis of the shells (methods run: r²SCAN) used 5.9 vCPU-hours.", "Of these, the runs added for the analysis of the band edges (methods run: r²SCAN) used 6.6 vCPU-hours.", "A calculation may also rest on runs that weren't added for it."]}}